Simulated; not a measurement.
{"formula": "Ti3NbSn2", "space_group": "P-3m1", "property": "orbital make-up of the electronic states", "method": {"name": "r²SCAN, with Löwdin's projections of the states", "program": "our DFT code", "known_error": "In our tests on 61 crystals, our DFT code and VASP agreed within 0.05 eV on a centre and 1 point on a share nine times in ten, but another choice of orbitals often changes a share by 10 to 60% of itself, and typically moves a centre by 0.1 eV, or by 0.3 for an early metal's d and 0.7 for a metal's p."}, "notes": ["Our DFT code projects the states on free atoms' orbitals, made orthogonal by Löwdin's method, and our own script averages over energy, so counts and shares are approximate.", "A shell's centre is the mean energy of the middle 80% of its filled states, over all its element's atoms, and its marks are the means around their 10% and 90% points. Its count includes its share of the bonds, so a formally empty shell has one too.", "Energies are from the Fermi level, and states are counted down to −17 eV. A shell may have gaps between its marks, so its centre is a mean and needn't be a level. Weight in a distant band can pull a mark far out, and the centre too.", "Densities of states are of both spins, and are converged to about 5%, except beside narrow peaks and in dips. Those at the Fermi level are averaged over about 0.1 eV, so beside a steep edge they take in its tail.", "The rest of the states lies in shells that aren't named, such as most elements' outer s, or in no orbital, as between the atoms. Most metals' empty p shells aren't projected on, so their neighbours' counts and shares take in part of that weight.", "These states are calculated without spin–orbit coupling, which would split Sn 5p."], "caution": "The crystal's structure or ground state is in some doubt; see the notes after the results.", "values": {"filled_shells": {"Ti 3d": {"electrons_per_atom": 3.0, "centre_eV": -1.7, "lower_mark_eV": -4.4, "upper_mark_eV": -0.4}, "Nb 4d": {"electrons_per_atom": 4.5, "centre_eV": -1.87, "lower_mark_eV": -4.5, "upper_mark_eV": -0.8}, "Sn 5s": {"electrons_per_atom": 1.3, "centre_eV": -8.52, "lower_mark_eV": -9.7, "upper_mark_eV": -6.0}, "Sn 5p": {"electrons_per_atom": 3.1, "centre_eV": -3.37, "lower_mark_eV": -5.3, "upper_mark_eV": -1.7}}, "states_at_the_fermi_level_per_eV_per_atom": 0.54, "mean_states_per_eV_per_atom_in_ranges_from_the_fermi_level": {"−1.5 to 0 eV": 0.84, "−0.3 to 0 eV": 0.34, "0 to 0.3 eV": 0.88, "0 to 1.5 eV": 1.07}, "shares_at_the_fermi_level_percent": {"Ti 3d": 76, "Nb 4d": 11, "Sn 5p": 5, "Sn 5s": 1, "the rest": 6}, "states_at_the_fermi_level_per_eV_per_atom_of_its_element": {"Ti 3d": 0.83, "Nb 4d": 0.36, "Sn 5s": 0.019, "Sn 5p": 0.087}}, "structure": {"cell": {"a": 4.698, "c": 5.711}, "sites": [["Ti", "1a", 0, 0, 0], ["Ti", "2d", "1/3", "2/3", 0.2986], ["Nb", "1b", 0, 0, 0.5], ["Sn", "2d", "1/3", "2/3", 0.7822]], "relaxed_in": "r²SCAN", "starting_structure": "a guess, made by putting other elements into another crystal's structure, and relaxing or resizing it with learned potentials"}, "ground_state": {"method": "r²SCAN", "program": "our DFT code", "energy_above_hull_meV_per_atom": 0, "magnetic_order": "antiferromagnetic"}, "notes_on_the_results": {"notes": ["Within 1.5 eV of the Fermi level the density of states, per eV and atom and averaged over about 0.1 eV, is highest (1.35) at +0.70 eV. Within 1.5 eV of the Fermi level it is lowest (0.30) at −0.15 eV.", "The remaining notes are on the crystal's structure and ground state.", "Only some starts reach its moments, and DFT often gives such a metal moments that the real one lacks, so this one's may not be real."]}, "run_times": {"this_property": ["Our DFT code, r²SCAN single point with density of states (12 atoms, 243 k-points, 1,536-point k-mesh for the density of states, spin-polarised): 39 s on 16 vCPUs (AMD EPYC)."]}}